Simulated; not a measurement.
{"formula": "Cs3Eu2Cl7", "space_group": "I4/mmm", "property": "orbital make-up of the electronic states", "method": {"name": "r²SCAN+rVV10, with Löwdin's projections of the states", "program": "our DFT code", "known_error": "In our tests on 61 crystals, our DFT code and VASP agreed within 0.05 eV on a centre and 1 point on a share nine times in ten, but another choice of orbitals often changes a share by 10 to 60% of itself, and typically moves a centre by 0.1 eV, or by 0.3 for an early metal's d and 0.7 for a metal's p."}, "notes": ["Our DFT code projects the states on free atoms' orbitals, made orthogonal by Löwdin's method, and our own script averages over energy, so counts and shares are approximate.", "A shell's centre is the mean energy of the middle 80% of its filled states, over all its element's atoms, and its marks are the means around their 10% and 90% points. Its count includes its share of the bonds, so a formally empty shell has one too.", "Energies are from the valence-band top, and states are counted down to −12 eV, or −17 for Cs 5p, Eu 5d and Cl 3p. A shell may have gaps between its marks, so its centre is a mean and needn't be a level. Weight in a distant band can pull a mark far out, and the centre too.", "The shares of the highest filled and the lowest empty state are means over any states that are degenerate with them. Those within 0.3 eV can differ, since a flatter band nearby can outweigh that state.", "The empty d shell of Cs isn't projected on, so the other atoms' shares take in part of that weight.", "The d shell of Eu is wide enough to take in part of the neighbours' states, so its weight in the filled states can be too high.", "These states are calculated without spin–orbit coupling, which would split Cs 5p and Eu 4f.", "The remaining notes are on the crystal's structure and ground state.", "r²SCAN can make the volume of a compound of divalent Eu 5% too small.", "r²SCAN puts europium's filled 4f states too high, so the real gap may be much wider than r²SCAN's.", "r²SCAN+rVV10 can choose the wrong magnetic order, or give one to a crystal that really has none."], "caution": "Some of these results are doubtful; see the notes after them.", "structure": {"cell": {"a": 5.559, "c": 28.191}, "sites": [["Cs", "2a", 0, 0, 0], ["Cs", "4e", 0, 0, 0.1813], ["Eu", "4e", 0, 0, 0.4], ["Cl", "2b", 0, 0, 0.5], ["Cl", "4e", 0, 0, 0.3008], ["Cl", "8g", 0, 0.5, 0.0952]], "relaxed_in": "r²SCAN+rVV10", "starting_structure": "a guess, made by putting other elements into another crystal's structure, and relaxing or resizing it with learned potentials"}, "values": {"filled_shells": {"Cs 5p": {"electrons_per_atom": 6.0, "centre_eV": -10.58, "lower_mark_eV": -10.7, "upper_mark_eV": -10.5}, "Eu 5d": {"electrons_per_atom": 1.0, "centre_eV": -5.83, "lower_mark_eV": -7.7, "upper_mark_eV": -5.1}, "Eu 4f": {"electrons_per_atom": 7.0, "centre_eV": -0.12, "lower_mark_eV": -0.2, "upper_mark_eV": -0.1}, "Cl 3p": {"electrons_per_atom": 5.6, "centre_eV": -5.36, "lower_mark_eV": -6.2, "upper_mark_eV": -4.8}}, "shares_within_0.3_eV_of_the_valence_band_top_percent": {"Eu 4f": 99, "Cl 3p": 1}, "shares_within_0.3_eV_of_the_conduction_band_bottom_percent": {"Eu 5d": 45, "Cl 3p": 1, "the rest": 54}, "shares_of_the_highest_filled_state_percent": {"Eu 4f": 97, "Cl 3p": 3}, "shares_of_the_lowest_empty_state_percent": {"the rest": 100}, "other_spins_edge_below_the_valence_band_top_eV": 4.6, "other_spins_edge_above_the_conduction_band_bottom_eV": 0.06, "top_and_bottom_have_opposite_spins": false}, "ground_state": {"method": "r²SCAN+rVV10", "program": "our DFT code", "energy_above_hull_meV_per_atom": 18, "magnetic_order": "ferromagnetic", "kind_of_order_is_decided_in_this_method": false}, "notes_on_the_results": {"notes": ["The highest energy at which Cs 5p holds most of the states is −10.47 eV, and the next band begins 3.50 eV above that.", "The rest of the states lies in shells that aren't named, such as most elements' outer s, or in no orbital, as between the atoms. At the conduction-band bottom it is so large that the named shells are a poor description. Most metals' empty p shells aren't projected on, so their neighbours' counts and shares take in part of that weight.", "The remaining notes are on the crystal's structure and ground state.", "The magnetic order is undecided, since the lowest states are too close to rank with confidence."]}, "run_times": {"this_property": ["Our DFT code, r²SCAN+rVV10 single point with density of states (12 atoms, 5×5×5 k-mesh, 10×10×10 k-mesh for the density of states, spin-polarised): 66 s on 16 vCPUs (Intel Xeon)."]}}